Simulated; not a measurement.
{"material": "Cmc2₁ Ca₃Ti₂O₇(100) on F-43m ZnSe(100)", "family": "junctions of semiconductors and insulators", "design": {"substrate": "ZnSe", "film": "Ca3Ti2O7", "fit": 1}, "method": "One abrupt interface between two stoichiometric slabs in vacuum, at 0 K, with the film strained to the substrate. Indices are on the axes of each space group's standard setting. Each crystal was relaxed beforehand in r²SCAN+rVV10 in VASP. The learned potential PET-MAD ranked its faces and endings, and with D3 chose the arrangement, and but for magnetic metals and some other magnets set the film's thinning and inner displacements and each slab's far face, which DFT holds as they are. r²SCAN+rVV10 in our DFT code (PAW, 480 eV, dipole correction) relaxed up to 6 Å on each side of the interface, and the same atoms of each slab alone, for up to three pairs of endings. The values are those of the pair with the highest work of separation less the cost of its two cuts, which is the potential's less what the bare slabs gain in DFT. Band edges are those of the unstrained bulk crystals in HSE06, plus any spin–orbit shift from r²SCAN in VASP, lined up by the atoms' potentials in each slab's middle, and followed to the interface along any field there.", "check_against_measurements": {"summary": "The valence offsets were compared with published measurements on 103 pairs, whatever face was measured, and the conduction offsets on 40, many of them derived from measured gaps. They were 0.91 and 0.93 eV off (root mean square). Half of the valence offsets were within 0.38 eV, but 19 missed by over 1 eV, and the worst by 3.9 eV. Sorted afterwards, those with a face that is said to be made neutral by a partly filled plane, or with a warning of a field, did no better than predicting no change, and those with a gap of over 6 eV were about 1.2 eV off. The work and the dipole are unchecked. About a fifth of the library was added after this comparison: most of its magnets, ordered alloys and semimetals, every crystal of over 24 atoms, and those with Pr, Nd or a noble gas.", "properties": {"valence offset": {"bar": "missed, with a mean error in a change of 0.92 eV, against a bar of 0.35 and 1.76 for predicting no change", "least_change_taken_as_resolved": "0.95 eV"}, "conduction offset": {"bar": "missed, with a mean error in a change of 0.70 eV, against a bar of 0.35 and 1.42 for predicting no change", "least_change_taken_as_resolved": "0.95 eV"}}}, "known_limit": "Our DFT code often warns that a k-mesh, which is shifted off Γ, lacks the crystal's symmetry. For 107 bulk crystals with that warning, the HSE06 gaps were within 0.1 eV of VASP's. Its effect on the slabs is untested.", "warnings": ["Nothing tests how far the two crystals would react in time, or whether this interface could be grown. Other faces, endings or oxygen contents can give very different values."], "caution": "Some of these results are doubtful; see the notes after them.", "substrate": {"formula": "ZnSe", "space_group": "F-43m", "lattice_lengths_A": [5.645, 5.645, 5.645], "face": "(100)", "cells_in_the_ending": 2, "outer_planes_before_relaxing": "Zn, Se₂ at 1.4 Å, Zn₂ at 2.8 Å", "on_the_relaxed_bare_face": "each element's outermost atom lies at a depth of 0.0 Å for Zn and 0.1 Å for Se", "hse06_gap_eV": 2.34, "r2scan_rvv10_gap_without_spin_orbit_coupling_eV": 1.87, "spin_orbit_coupling_included": true, "bare_ionisation_energy_eV": 5.85, "bare_electron_affinity_eV": 3.51}, "film": {"formula": "Ca3Ti2O7", "space_group": "Cmc2_1", "lattice_lengths_A": [19.41, 5.4, 5.436], "face": "(100)", "cells_in_the_ending": 1, "outer_planes_before_relaxing": "Ca₂O₂, Ti₂O₂ at 1.8 Å, O₂ at 2.2 Å", "on_the_relaxed_bare_face": "each element's outermost atom lies at a depth of 0.0 Å for O, 0.2 Å for Ca and 1.8 Å for Ti", "note": "The lattice lengths are the unstrained crystal's, and the bare levels the strained film's.", "hse06_gap_eV": 4.03, "r2scan_rvv10_gap_without_spin_orbit_coupling_eV": 2.87, "spin_orbit_coupling_included": false, "bare_ionisation_energy_eV": 5.55, "bare_electron_affinity_eV": 1.51}, "fit": "1 cell of Ca₃Ti₂O₇(100) on 2 of ZnSe(100), with [001] along [001], in 31.9 Å² and 76 atoms; the film is strained by +4.5% and +3.8% in the plane and −3.1% along its normal", "values": {"valence_offset_eV": -1.85, "conduction_offset_eV": -0.16, "work_of_separation_J_per_m2": 1.07, "shortest_distance_across_A": 1.92, "interface_dipole_eV": -2.15, "alignment": "staggered (type II), with the lower conduction edge in Ca₃Ti₂O₇ and the higher valence edge in ZnSe"}, "standard_errors": {}, "definitions": {"valence_offset_eV": "The film's valence edge less the substrate's.", "conduction_offset_eV": "The film's conduction edge less the substrate's.", "work_of_separation_J_per_m2": "The energy to part the interface into two relaxed slabs, with the film still strained.", "shortest_distance_across_A": "The shortest distance between an atom of the substrate and one of the film.", "interface_dipole_eV": "How far joining raises the film's levels against the substrate's, from where a common vacuum level puts them."}, "search": ["the learned potential PET-MAD, with D3's dispersion, relaxed 32 placings of 2 pairs of endings, and has a work of separation of 1.15 J/m² for this one", "ZnSe(100) is made neutral by a partly filled outer plane, and ends, before relaxing and in 2 cells of its face, in Zn, Se₂ at 1.4 Å, Zn₂ at 2.8 Å", "Ca₃Ti₂O₇ ends, before relaxing and in one cell of its face, in Ca₂O₂, Ti₂O₂ at 1.8 Å, O₂ at 2.2 Å"], "other_endings": ["in the same DFT with ZnSe ending in Se, Zn₂ at 1.4 Å, Se₂ at 2.8 Å, which ranks 0.97 J/m² behind: valence offset +1.26 eV, conduction offset +2.95 eV, dipole −0.43 eV and work of separation 0.39 J/m², with a bare ionisation energy of 7.24 eV for ZnSe and O–Se nearest across (its joined cell's furthest atom, of Zn, moved 0.45 Å)"], "bonding": "shortest distance across 1.92 Å (O–Zn, the film's atom first); contacts within 1.17 times their covalent radii and 0.7 Å of both atoms' shortest: O–Zn 3.1 per nm² at 1.92 Å, Ca–Se 6.3 per nm² at 2.99–3.03 Å", "structure": {"cell_A": [[3.991, 3.991, 0.0], [-3.991, 3.991, 0.0], [0.0, 0.0, 50.4]], "symbols": "Zn Se Se Zn Zn Se Se Zn Zn Se Se Zn Zn Se Se Zn Zn Se Se Zn Zn Se Se Zn Zn Se Se Zn O O Ca Ca O O Ti Ti O O Ca Ca O O O O Ti Ti O O Ca Ca O O O O Ca Ca O O Ti Ti O O Ca Ca O O O O Ti Ti O O Ca Ca O O", "substrate_atoms": 28, "positions_from_the_learned_potential_A": [[1.99, 2.0, 6.95], [-0.25, 2.0, 7.08], [0.24, 5.99, 7.07], [3.99, 3.99, 8.54], [-0.0, 3.99, 8.54], [1.99, 3.98, 9.97], [-2.0, 4.0, 9.97], [2.0, 2.0, 11.38], [2.0, 5.99, 11.38], [-0.0, 2.0, 12.79], [-0.0, 5.99, 12.79], [0.0, 0.0, 14.2], [0.0, 3.99, 14.2], [2.0, 3.99, 15.61], [-2.0, 3.99, 15.61], [2.0, 2.0, 17.02], [-2.0, 2.0, 17.02], [0.0, 2.0, 18.43], [0.0, 5.99, 18.43], [-3.96, 3.99, 19.84], [-0.01, 3.99, 19.83], [2.0, 4.0, 21.21], [-1.98, 3.98, 21.28], [1.96, 2.05, 22.62], [1.98, 5.93, 22.68], [0.03, 1.81, 24.07], [-0.03, 6.16, 24.09], [-0.46, 4.0, 24.85], [0.91, 1.61, 43.45], [0.28, 6.22, 43.45], [3.09, 4.19, 43.2], [-1.12, 4.42, 43.2], [1.06, 4.04, 41.95], [-1.28, 2.39, 41.96], [0.85, 2.19, 41.68], [0.86, 6.17, 41.68], [-3.54, 3.99, 41.33], [-1.33, 5.77, 41.32], [-1.32, 4.0, 39.75], [2.68, 3.99, 39.75], [1.06, 5.74, 39.77], [0.41, 2.38, 39.77], [-1.32, 5.81, 38.22], [-3.51, 4.01, 38.21], [0.85, 6.17, 37.89], [0.85, 2.16, 37.89], [-1.29, 2.36, 37.62], [1.02, 4.03, 37.62], [-1.11, 4.33, 36.27], [3.0, 4.2, 36.27], [0.32, 6.24, 36.05], [0.91, 1.65, 36.05], [-1.09, 3.65, 34.1], [2.32, 4.24, 34.11], [1.0, 6.2, 33.88], [0.89, 2.34, 33.89], [-0.98, 6.03, 32.53], [-3.29, 4.35, 32.54], [-1.14, 4.16, 32.27], [2.84, 4.18, 32.27], [-1.51, 2.01, 31.94], [0.68, 3.81, 31.94], [0.68, 1.99, 30.42], [0.71, 6.05, 30.38], [3.05, 3.76, 30.39], [-1.61, 4.35, 30.38], [0.66, 3.75, 28.87], [-1.52, 2.02, 28.79], [2.84, 4.18, 28.46], [-1.11, 4.15, 28.54], [-3.28, 4.33, 28.18], [-0.93, 5.99, 28.23], [0.97, 2.28, 26.91], [1.07, 6.23, 26.86], [2.2, 4.21, 26.76], [-1.06, 3.66, 26.64]], "relaxed_positions_A": [[1.99, 2.0, 6.95], [-0.25, 2.0, 7.08], [0.24, 5.99, 7.07], [3.99, 3.99, 8.54], [-0.0, 3.99, 8.54], [1.99, 3.98, 9.97], [-2.0, 4.0, 9.97], [2.0, 2.0, 11.38], [2.0, 5.99, 11.38], [0.0, 2.0, 12.79], [0.0, 5.99, 12.79], [0.0, 0.0, 14.2], [0.0, 3.99, 14.2], [2.0, 3.99, 15.61], [-2.0, 3.99, 15.61], [2.0, 2.0, 17.02], [-2.0, 2.0, 17.02], [0.0, 2.0, 18.43], [0.0, 5.99, 18.43], [-3.96, 3.99, 19.85], [-0.02, 3.99, 19.83], [2.0, 4.0, 21.21], [-1.98, 3.97, 21.28], [1.95, 2.04, 22.62], [1.97, 5.93, 22.69], [0.03, 1.81, 24.08], [-0.04, 6.16, 24.09], [-0.45, 3.99, 24.84], [0.9, 1.61, 43.46], [0.27, 6.23, 43.46], [3.09, 4.2, 43.21], [-1.12, 4.43, 43.21], [1.06, 4.04, 41.96], [-1.28, 2.39, 41.97], [0.85, 2.19, 41.68], [0.86, 6.18, 41.68], [-3.54, 3.99, 41.34], [-1.33, 5.77, 41.33], [-1.33, 4.0, 39.76], [2.67, 4.0, 39.76], [1.06, 5.75, 39.78], [0.41, 2.38, 39.78], [-1.32, 5.81, 38.22], [-3.51, 4.01, 38.22], [0.85, 6.17, 37.89], [0.85, 2.17, 37.9], [-1.3, 2.36, 37.63], [1.02, 4.03, 37.63], [-1.11, 4.33, 36.28], [2.99, 4.21, 36.28], [0.32, 6.24, 36.06], [0.91, 1.66, 36.06], [-1.09, 3.65, 34.11], [2.32, 4.25, 34.11], [1.0, 6.2, 33.89], [0.89, 2.34, 33.89], [-0.98, 6.03, 32.54], [-3.29, 4.36, 32.55], [-1.15, 4.17, 32.28], [2.84, 4.18, 32.28], [-1.51, 2.01, 31.95], [0.68, 3.82, 31.95], [0.63, 1.97, 30.42], [0.69, 6.03, 30.39], [3.07, 3.78, 30.4], [-1.59, 4.38, 30.38], [0.66, 3.74, 28.88], [-1.52, 2.03, 28.81], [2.84, 4.18, 28.47], [-1.11, 4.15, 28.54], [-3.28, 4.34, 28.19], [-0.92, 6.0, 28.23], [0.97, 2.29, 26.92], [1.07, 6.24, 26.87], [2.19, 4.22, 26.77], [-1.05, 3.66, 26.64]], "largest_force_eV_per_A": 0.021}, "notes_on_the_results": {"warnings": ["ZnSe's bare levels, and so the dipole, are those of its partly filled plane, and may be far from a real surface's. So may the line-up, where the crystals hardly bond.", "Alone, the slab of ZnSe has rearranged, moving an atom of Zn by 1.2 Å. Its bare levels are that slab's, and the work is measured against it."]}, "run_times": ["structure search with the learned potential PET-MAD and D3 (76 atoms): 202 s on 16 vCPUs (AMD EPYC).", "r²SCAN+rVV10 potentials and edges of a bulk crystal in our DFT code, 2 runs (2 to 24 atoms): 5 to 9 s each on 16 vCPUs (AMD EPYC, Intel Xeon).", "HSE06 band edges of a bulk crystal in our DFT code (2 atoms): 6 s on 16 vCPUs (AMD EPYC).", "HSE06 band edges of a bulk crystal in our DFT code (24 atoms): 19 s on 60 vCPUs (AMD EPYC).", "r²SCAN+rVV10 relaxation of a slab in our DFT code, 5 runs (28 to 76 atoms): 25 to 384 s each on 16 vCPUs (AMD EPYC).", "r²SCAN+rVV10 single point of a slab in our DFT code, 5 runs (28 to 76 atoms): 17 to 165 s each on 16 vCPUs (AMD EPYC, Intel Xeon)."]}